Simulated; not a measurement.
{"formula": "Sr3Ga2(SeO3)6", "space_group": "R-3c", "property": "Bader charges", "method": {"name": "r²SCAN, with Bader's analysis of the density", "program": "our DFT code", "known_error": "In our tests on over 100 crystals, our DFT code's and VASP's mean charges of an element differed by 0.01 e in the median, and by about 0.3 e at most, in perchlorates, where our DFT code's match a calculation with all the electrons."}, "notes": ["A Bader charge is not an oxidation state: in a salt it's usually smaller, and in an alloy it also counts how the atoms share the space.", "Our own script averages the atoms' charges, and gives any maximum of the density on a bond between two like atoms of a non-metal or metalloid to those atoms.", "The remaining notes are on the crystal's structure and ground state.", "The gap in r²SCAN is typically 20 to 30% too narrow, by our tests."], "values": {"mean_charges_e": {"Sr": 1.71, "Ga": 2.07, "Se": 2.04, "O": -1.19}, "mean_basin_volumes_Å3": {"Sr": 17.0, "Ga": 7.0, "Se": 16.2, "O": 14.9}}, "structure": {"cell": {"a": 8.781, "c": 38.931}, "sites": [["Sr", "18e", 0.4131, 0, 0.25], ["Ga", "6a", 0, 0, 0.25], ["Ga", "6b", 0, 0, 0], ["Se", "36f", 0.0007, 0.2833, 0.6953], ["O", "36f", 0.0335, 0.1918, 0.0313], ["O", "36f", 0.0607, 0.2376, 0.3874], ["O", "36f", 0.0939, 0.2114, 0.2199]], "relaxed_in": "r²SCAN", "starting_structure": "a guess, made by putting other elements into another crystal's structure, and relaxing or resizing it with learned potentials"}, "ground_state": {"method": "r²SCAN", "program": "our DFT code", "energy_above_hull_meV_per_atom": 0, "magnetic_order": "none"}, "run_times": {"this_property": ["Our DFT code, r²SCAN single point with Bader charges (58 atoms, 49 k-points): 39 s on 16 vCPUs (Intel Xeon)."]}}